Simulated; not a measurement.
{"film": "amorphous In–Ga–Zn oxide (In:Ga:Zn = 1:1:2)", "defect": "one H in an oxygen vacancy", "series": "Single H atoms in oxygen vacancies in amorphous In–Ga–Zn oxide (In:Ga:Zn = 1:1:2), from site to site", "method": "Plane-wave PAW DFT in our DFT code, at the one k-point (¼, ¼, ¼) and at the film's own fixed lattice. r²SCAN found the structures, with the middle of a smooth cutoff at 330 eV in the searches and then at 540 eV. HSE06, DD-PBE0 and HISS are single points at those structures, at 510 eV. DD-PBE0 has 1/ε∞ = 0.28 of exact exchange, by the film's calculated ε∞, and HISS is a double range-separated hybrid. An even number of electrons was relaxed without spin, and then tested for a lower magnetic state in r²SCAN, but in the hybrids only at saddles with a narrow gap. \"HSE06, relaxed\" is no single point, but has each structure converged again in HSE06. At each charge DFT relaxed starting structures about the site, and for a full shell that stayed there a learned potential proposed more. The lowest form at the site was taken, which needn't be the lowest in the cell. Where hops were searched, it then settled, step by step, into any lower minimum that it reaches with its electrons kept, either over less than 0.2 eV or, if that minimum is no hop away, by a way no higher than its lowest hop. Values are for the settled form unless they say otherwise. Only forms with the H on metal were searched, and a hydroxyl beside trapped electrons may lie lower. Further electrons count as the defect's if a metal within 4.2 Å of the H has a good share of them, so their trap may be a new bond beside it. Some starts at −1 moved metals or an O by 1 to 3 Å to make room for one, and how fast such a form arises is unknown. The learned potential followed up only the first round of those starts, and only where that gave a new or lower form. A hop moves an O or H by over 1.5 Å to another site, or changes what an H is bonded to. It keeps any trapped electrons at every minimum and saddle on its way, and in r²SCAN has a barrier back of at least 0.15 eV. Its barrier is r²SCAN's highest saddle over the start, with no zero-point energy or correction for images. Where it has several, those within 0.1 eV of that one were tested too, and some lower ones, as where its prefactor is large. Its rate adds the waiting time over any of them that lengthens the wait by a quarter or more in some method. An untested one may still be the slowest. A rate is along that one way, and counts no time in any minimum but the start. A hop's end may fall further. A single hop may be undone, so these aren't the activation energies of diffusion. Climbing-image nudged elastic bands (NEBs) ran towards the likeliest neighbouring minima. A saddle was sought at each hump, and any that converged was relaxed down both sides, until saddles, or NEBs with no hump, joined the two ends, or a few rounds had run. The lowest hops found are given, with each sort of end in turn. Rates are from harmonic transition-state theory with quantum modes and no thermal expansion, times Skodje and Truhlar's tunnelling factor for a parabolic barrier. A prefactor is one saddle's rate divided by exp(−barrier/kT), so it includes the zero-point energy, which the barrier leaves out. Every method's rate has r²SCAN's prefactor, in which any other mode within 15 cm⁻¹ of zero counts as 15. The modes are the whole cell's, at the lower cutoff. Structures and charges are r²SCAN's. In, Ga and Zn count as bonded to O within 2.65, 2.35 and 2.5 Å, and to H within 2.45, 2.2 and 2.25. A bond to O is broken or made if it passes that by 0.15 Å on both sides. Coordinates are in Å from the O, the vacant site, the H or the middle of two H.", "film's_making": "The film is modelled by 8 cubic, periodic and stoichiometric cells of 162 atoms, with no surface and no hydrogen of their own. A learned potential cooled each from a melt, at 30 K/ps from 1,900 to 700 K, at no pressure. Most compositions were cooled more slowly, but those like this one then tend to crystallise. r²SCAN relaxed the cells to zero pressure, though a cube keeps a shear stress of about 1 GPa, and aged them: it put a vacancy (neutral, and +2) or a proton at each O, or a hydride beside each metal atom, relaxed, undid that and relaxed again, and kept any form that was over 0.04 eV lower with no O–O or metal–metal bond. A wider search can still find lower ones. A sputtered or ALD film isn't made so, and its structure may differ.", "known_errors": "At 34 sites r²SCAN's search was repeated with twice the effort and another seed. Of their 50 lowest barriers, 37 stayed within 0.05 eV. The rest moved by a median of 24%, and three several-fold, mostly as the defect began in another form. At the full cutoff and with opposite finite differences, 12 hops' r²SCAN prefactors moved by 0.08 of a decade (root mean square; 20%), but the harmonic approximation itself wasn't tested. Converged again in cells eight times as large, in r²SCAN at the lower cutoff, 61 barriers moved by 0.10 eV (root mean square; 12% of their mean), and most where the defect rearranges the film widely. Nine more had saddles whose filled level lay over r²SCAN's conduction edge or within 0.3 eV of it, and at least four of those ionised. Even with their electrons kept at the defect, the nine fell by 25% on average (17% in HSE06 at those structures), and two by over 75%. At the same structures, 31 r²SCAN barriers differed in VASP by 0.05 eV (root mean square; 6%). Against the RPA at the same structures, 36 barriers of defects with H were on average 12% lower in r²SCAN, and 7 to 8% in HSE06 and DD-PBE0, while HISS's scattered by 12%. For 24 of bare vacancies, the root mean square difference was 5% in HSE06 and DD-PBE0, 10% in r²SCAN and 14% in HISS.", "lab_check": "We found no measured barrier or rate that is known to be this defect's, so these values are unchecked. Models of films' anneals and transistors' drift that were built on like calculations have missed their tests against measurements.", "cell": {"atoms": "In18 Ga18 Zn36 O90", "side_Å": 12.91, "film's_density_g/cm³": 5.67}, "site": "cell 7, site 125 (InZn2), an O that was chosen at random, apart from its cell's others", "charges": [{"charge": "+1", "start": {"vacant_O_site_in_the_perfect_film": {"its_metals_(and_how_many_O_each_has)": "Zn at 1.94 Å (4 O), Zn at 1.94 Å (4 O), In at 2.09 Å (5 O)", "Bader_charge_e": -1.27, "electron's_potential_energy_over_the_mean_at_O_eV": 0.68}, "hydrogen_is": "H on metal", "hydrogen": [{"nearest_O_Å": 2.611, "its_metals": "Zn at 1.66 Å (3 O), Zn at 1.81 Å (3 O)", "Bader_charge_e": -0.41}]}, "search": "36 relaxations at neighbouring places, 21 NEBs and 24 saddles", "ionising": "It can give electrons to the conduction band, as it becomes a hydroxyl. In r²SCAN the lowest such way found has its top 1.71 eV over the start. That is only an upper bound, and has no rate, since the band lies well over its true edge at this k-point.", "hops": [{"hop": "H moves among the metals", "saddles_on_the_way": 4, "at_the_highest": "a rearrangement on the way", "H_moves_Å": [2.39], "film's_change": {"furthest_move": "Zn by 1.12 Å", "move_over_0.5_Å": "2 Zn and 2 O", "bonds_broken": "2 Zn–O", "bonds_made": "3 Zn–O"}, "saddle": {"its_unstable_mode_moves_most": "O", "hydrogen": [{"nearest_O_Å": 2.716, "its_metals": "In at 1.94 Å (4 O), Zn at 1.96 Å (5 O)", "Bader_charge_e": -0.49}], "moving_O's_metals": "Zn at 2.01 Å (4 O), Zn at 2.02 Å (4 O), In at 2.09 Å (6 O)", "atoms_within_3.5_Å_of_the_moving_O_xyz": "O 0.00 0.00 0.00; Zn -0.87 0.24 -1.79; Zn -0.75 -1.49 1.12; In 1.36 1.49 0.55; In 1.34 -2.18 -0.89; O -0.41 -1.65 -2.17; Zn -1.69 2.20 0.32; O 2.98 0.10 -0.01; O -1.23 -0.57 2.70; O -2.50 1.34 -1.14; O 0.47 -3.03 0.84; O -0.10 3.26 0.06; O 2.05 2.14 -1.44; O 1.09 1.82 2.62; O 2.20 -1.11 -2.43; Ga 2.91 0.46 -1.85", "imaginary_wavenumber_cm⁻¹": 82}, "end": {"hydrogen_is": "H on metal", "hydrogen": [{"nearest_O_Å": 2.721, "its_metals": "Zn at 1.67 Å (3 O), In at 2.09 Å (4 O), Zn at 2.10 Å (5 O)", "Bader_charge_e": -0.47}]}, "end_over_the_start_eV": {"r²SCAN": 0.52, "HSE06": 0.56, "DD-PBE0": 0.56, "HISS": 0.57, "HSE06, relaxed": 0.56}, "barrier_eV": {"r²SCAN": 0.68, "HSE06": 0.73, "DD-PBE0": 0.74, "HISS": 0.8, "HSE06, relaxed": 0.74}, "barrier's_range_across_methods": {"eV": 0.11, "percent_of_their_mean": 15}, "zero-point_change_eV": -0.05, "other_saddles_that_slow_it": [{"over_r²SCAN's_highest_eV": {"r²SCAN": 0.0, "HSE06": -0.01, "DD-PBE0": -0.01, "HISS": -0.01}, "imaginary_wavenumber_cm⁻¹": 78, "zero-point_change_eV": -0.06, "prefactor_THz": {"100 °C": 45.0, "250 °C": 34.0, "400 °C": 29.0}}], "rates": {"100 °C": {"prefactor_THz": 35.0, "log10_of_the_rate_per_second": {"r²SCAN": 4.1, "HSE06": 3.4, "DD-PBE0": 3.3, "HISS": 2.6, "HSE06, relaxed": 3.4}, "range_in_decades": 1.5, "H's_rate_over_D's": 1.2}, "250 °C": {"prefactor_THz": 28.0, "log10_of_the_rate_per_second": {"r²SCAN": 6.6, "HSE06": 6.1, "DD-PBE0": 6.1, "HISS": 5.5, "HSE06, relaxed": 6.1}, "range_in_decades": 1.1, "H's_rate_over_D's": 1.1}, "400 °C": {"prefactor_THz": 25.0, "log10_of_the_rate_per_second": {"r²SCAN": 8.0, "HSE06": 7.7, "DD-PBE0": 7.6, "HISS": 7.2, "HSE06, relaxed": 7.6}, "range_in_decades": 0.8, "H's_rate_over_D's": 1.1}}, "notes": ["Its rates, and H's over D's (in r²SCAN), count the other saddle given too, while the barrier and the prefactor beside them are those of r²SCAN's highest alone. A height over it is from single points at both saddles, as the search left them, with spin tested only at a narrow gap. Relaxed HSE06 takes HSE06's."]}, {"hop": "from H on metal to a hydroxyl", "saddles_on_the_way": 2, "H_moves_Å": [3.58], "film's_change": {"furthest_move": "In by 1.01 Å", "move_over_0.5_Å": "1 In, 1 O and 2 Zn", "bonds_broken": "2 In–O and 2 Zn–O", "bonds_made": "2 In–O and 2 Zn–O"}, "saddle": {"its_unstable_mode_moves_most": "H", "hydrogen": [{"nearest_O_Å": 1.366, "next_O_Å": 3.01, "between_those_O_Å": 2.67, "nearest_O's_metals": "Ga at 1.88 Å (4 O), In at 2.06 Å (4 O)", "its_metals": "Zn at 1.94 Å (3 O), Zn at 2.25 Å (4 O)", "Bader_charge_e": 0.05}], "atoms_within_3.5_Å_of_the_moving_H_xyz": "H 0.00 0.00 0.00; O -1.12 0.72 -0.31; Zn 1.49 -0.62 1.08; Zn -0.10 -2.23 -0.24; In -2.38 -0.16 1.05; Ga -0.79 2.48 0.28; O -1.05 1.90 2.08; O -2.06 -2.29 0.39; O -0.63 -1.76 -2.49; O 1.36 -2.61 1.17; O 1.51 0.23 2.87; O 0.44 3.19 -0.85", "imaginary_wavenumber_cm⁻¹": 1382}, "end": {"hydrogen_is": "a hydroxyl", "hydrogen": [{"nearest_O_Å": 0.986, "next_O_Å": 1.74, "between_those_O_Å": 2.66, "nearest_O's_metals": "Ga at 1.83 Å (4 O), Zn at 2.14 Å (4 O), In at 2.58 Å (4 O)", "Bader_charge_e": 0.63}], "trapped_electrons": {"of_the_highest_filled_level": "In with 4 O has 29% (and gains 0.84 e), Zn with 3 O has 9% (and gains 0.16 e)", "closest_of_those_metals": "In–Zn at 2.84 Å, against 3.09 in the perfect film"}}, "end_over_the_start_eV": {"r²SCAN": 0.06, "HSE06": 0.04, "DD-PBE0": 0.07, "HISS": 0.18, "HSE06, relaxed": 0.04}, "barrier_eV": {"r²SCAN": 1.16, "HSE06": 1.28, "DD-PBE0": 1.36, "HISS": 1.67, "HSE06, relaxed": 1.28}, "barrier's_range_across_methods": {"eV": 0.51, "percent_of_their_mean": 38}, "zero-point_change_eV": -0.14, "rates": {"100 °C": {"prefactor_THz": 11000.0, "log10_of_the_rate_per_second": {"r²SCAN": 0.4, "HSE06": -1.2, "DD-PBE0": -2.4, "HISS": -6.5, "HSE06, relaxed": -1.2}, "range_in_decades": 6.9, "H's_rate_over_D's": 5.6}, "250 °C": {"prefactor_THz": 1900.0, "log10_of_the_rate_per_second": {"r²SCAN": 4.1, "HSE06": 3.0, "DD-PBE0": 2.1, "HISS": -0.8, "HSE06, relaxed": 3.0}, "range_in_decades": 4.9, "H's_rate_over_D's": 2.4}, "400 °C": {"prefactor_THz": 1000.0, "log10_of_the_rate_per_second": {"r²SCAN": 6.3, "HSE06": 5.4, "DD-PBE0": 4.8, "HISS": 2.5, "HSE06, relaxed": 5.5}, "range_in_decades": 3.8, "H's_rate_over_D's": 1.9}}, "notes": ["Its prefactor is unusually large, as the modes are much softer at the saddle. The harmonic rate may be too high, or another of its saddles may limit it."]}, {"hop": "H moves among the metals", "saddles_on_the_way": 1, "H_moves_Å": [2.81], "film's_change": {"furthest_move": "O by 1.30 Å", "move_over_0.5_Å": "1 O and 1 Zn", "bonds_broken": "1 In–O"}, "saddle": {"its_unstable_mode_moves_most": "H", "hydrogen": [{"nearest_O_Å": 2.47, "its_metals": "Zn at 1.77 Å (3 O), Zn at 2.02 Å (3 O), In at 2.41 Å (5 O)", "Bader_charge_e": -0.45}], "atoms_within_3.5_Å_of_the_moving_H_xyz": "H 0.00 0.00 0.00; Zn 0.09 1.19 1.32; Zn -1.99 -0.36 0.11; In 2.01 -1.19 0.62; O 2.13 0.98 0.78; O -1.59 0.38 1.87; O -1.69 -1.80 -1.16; O 0.25 -0.50 -2.93; O 1.27 -1.62 2.60; Zn -0.20 -3.18 -0.99; O 1.31 -3.20 0.17; Ga -1.53 -1.05 -2.92; O 2.83 -1.51 -1.31; In -1.00 -1.36 3.03", "imaginary_wavenumber_cm⁻¹": 273}, "end": {"hydrogen_is": "H on metal", "hydrogen": [{"nearest_O_Å": 2.542, "its_metals": "In at 1.78 Å (5 O)", "Bader_charge_e": -0.4}]}, "end_over_the_start_eV": {"r²SCAN": 1.25, "HSE06": 1.26, "DD-PBE0": 1.26, "HISS": 1.29, "HSE06, relaxed": 1.25}, "barrier_eV": {"r²SCAN": 1.57, "HSE06": 1.65, "DD-PBE0": 1.67, "HISS": 1.82, "HSE06, relaxed": 1.65}, "barrier's_range_across_methods": {"eV": 0.25, "percent_of_their_mean": 15}, "zero-point_change_eV": -0.05, "rates": {"100 °C": {"prefactor_THz": 19.0, "log10_of_the_rate_per_second": {"r²SCAN": -7.9, "HSE06": -9.0, "DD-PBE0": -9.3, "HISS": -11.3, "HSE06, relaxed": -9.0}, "range_in_decades": 3.4, "H's_rate_over_D's": 1.5}, "250 °C": {"prefactor_THz": 14.0, "log10_of_the_rate_per_second": {"r²SCAN": -2.0, "HSE06": -2.8, "DD-PBE0": -2.9, "HISS": -4.4, "HSE06, relaxed": -2.8}, "range_in_decades": 2.4, "H's_rate_over_D's": 1.4}, "400 °C": {"prefactor_THz": 12.0, "log10_of_the_rate_per_second": {"r²SCAN": 1.4, "HSE06": 0.7, "DD-PBE0": 0.6, "HISS": -0.5, "HSE06, relaxed": 0.7}, "range_in_decades": 1.9, "H's_rate_over_D's": 1.3}}}]}], "note_on_the_runs": "A run of rough relaxations has up to four, with the time of all and the steps of the longest.", "run_times": ["rough r²SCAN relaxations of a search, in our DFT code, 9 runs (162 atoms): 332 to 495 s each on 8 vCPUs (AMD EPYC).", "rough r²SCAN bands, with their saddles and descents, in our DFT code, 21 runs (162 atoms): 176 to 1,779 s each on 8 vCPUs (AMD EPYC).", "r²SCAN saddle search and single point, in our DFT code, 4 runs (162 atoms): 196 to 309 s each on 8 vCPUs (AMD EPYC).", "single points in HSE06, DD-PBE0, HISS, with the search for lower states, in our DFT code, 6 runs (162 atoms): 38 to 56 s each on one H200.", "HSE06 saddle search and single point, in our DFT code, 3 runs (162 atoms): 27 to 38 s each on one H200.", "r²SCAN relaxation and single point, in our DFT code, 3 runs (162 atoms): 194 to 233 s each on 8 vCPUs (AMD EPYC).", "HSE06 relaxation and single point, in our DFT code, 3 runs (162 atoms): 28 to 30 s each on one H200.", "the whole cell's rough r²SCAN force constants, by finite differences, in our DFT code, 4 runs (162 atoms): 174 to 190 s each on one H200.", "the whole cell's rough r²SCAN force constants, by finite differences, in our DFT code (162 atoms): 194 s on one H100.", "single points in r²SCAN, HSE06, DD-PBE0, HISS, with the search for lower states, in our DFT code, 2 runs (162 atoms): 45 s each on one H100."]}